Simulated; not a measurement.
{"property": "how strain changes a point defect's energies", "host": "cuprite Cu2O", "formula": "Cu2O", "defect": "Zn on a site of Cu paired with a vacancy of Cu", "symbol": "Zn_Cu–v_Cu", "method": "Plane-wave PAW DFT, in a supercell of 120 sites with one k-point away from Γ, Gaussian smearing of 0.01 eV and no symmetry, at 0 K and without vibrations, dispersion or spin–orbit coupling. Each charge starts from its own lowest site, structure and spin, which a search of many sites, rebonded shapes and random moves had found in r²SCAN and HSE06, without strain and with an older build. HSE06 relaxed the atoms to 0.005 eV/Å without strain, and to 0.01 at each strain of the series. DD-r²SCAN and r²SCAN each moved the atoms again, without strain. Each method has its own lattice and elastic constants, and its cutoff's middle is 510 eV in HSE06, 570 eV in DD-r²SCAN and 570 eV in r²SCAN. DD-r²SCAN is a dielectric-dependent global hybrid on r²SCAN, whose 12.1% of exact exchange is the inverse of r²SCAN's optical permittivity. Each relaxed cell was searched for lower electronic states. A strained one starts from the unstrained structure and magnetic order, so another form may come lower under strain. Dipoles come from the stress less the perfect supercell's, averaged over the defect's own symmetry.", "known_error": "Against measurements, and as a share of their mean size, HSE06 missed the volumes of 12 dopants in Si, Ge, GaAs and diamond by 20% on average, the pressure shifts of 16 levels in Si, Ge, GaAs and InP by 19%, and the traceless dipoles of 6 defects in Si and diamond by 26%, with every clear sign right. Most of those levels' shifts are largely the band's own. No other host was checked, and so no oxide or nitride.", "definitions": "Strain and stress are positive in tension. The conventional cell's a lies along x and its b in the plane of x and y, and tensors are listed as xx, yy, zz, yz, xz and xy. The elastic dipole is minus the formation energy's slope in the strain, with the atoms' chemical potentials fixed. The relaxation volume is that energy's slope in the pressure, where 1 Å³ is 6.24 meV/GPa. It's the crystal's change of volume at a fixed number of sites. An atom's listed neighbours are only its nearest, and may leave out bonds that are over about a tenth longer. So these volumes and the series leave out the new site that a vacancy's atom may take elsewhere, which its formation volume and enthalpy would include. Under biaxial strain the crystal is a film on the named plane with a free face, and under uniaxial stress a bar along the named direction with free sides, both by linear elasticity. Slopes are for the printed orientation under each equivalent plane or direction. The series takes at each sign the one that lowers the energy most, as if the defect could turn. The values hold only for the printed form and its copies under the host's symmetry. Any form on an unlike site or along an unlike bond wasn't strained, though it can lie close in energy and have slopes of the other sign.", "notes": [], "host_crystal": {"space_group": "Pn-3m", "a_b_c_Å": {"HSE06": [4.282, 4.282, 4.282], "DD-r²SCAN": [4.249, 4.249, 4.249], "r²SCAN": [4.247, 4.247, 4.247]}, "volume_per_atom_Å3": {"HSE06": 13.08, "DD-r²SCAN": 12.78, "r²SCAN": 12.77}, "bulk_modulus_GPa": {"HSE06": 114, "DD-r²SCAN": 126, "r²SCAN": 128}, "elastic_constants_in_HSE06_GPa": {"C11": 127, "C12": 108, "C44": 13}, "band_gap_eV": {"HSE06": 1.97, "DD-r²SCAN": 1.83, "r²SCAN": 0.79}, "gap_under_pressure_meV_per_GPa": {"HSE06": 23.9, "DD-r²SCAN": 20.7, "r²SCAN": 18.2}}, "states": [{"charge": 0, "net_spin_μB": 0, "structure_in_HSE06": {"point_group_within_0.1_Å": "222", "in_words": "One Zn lies between the sites, with 4 O at 2.05 to 2.06 Å and 4 Cu at 2.74 to 2.75 Å. A site of Cu, which in the perfect crystal has 2 neighbours at a mean 1.85 Å, is empty, with 2 O at 1.64 to 1.65 Å from its middle. A second has the same distances. The host's other largest moves are O by 0.35 Å, O by 0.34 Å, O by 0.34 Å and O by 0.34 Å.", "nearest_atoms_Å": ["Zn 0.00 0.00 0.00", "O -0.97 -1.81 -0.04", "O -0.97 1.81 0.04", "O 0.98 -0.03 -1.81", "O 0.98 0.03 1.81", "Cu 2.27 -1.13 -1.05", "Cu 2.27 1.13 1.05", "Cu -2.26 1.07 1.14", "Cu -2.26 -1.07 -1.14"]}, "Bader_charges_and_volumes_in_HSE06": "Zn +1.30 e and 10.3 Å³; the perfect host's Cu +0.58 e and 14.2 Å³; the perfect host's O -1.16 e and 10.9 Å³", "elastic_dipole_eV": {"HSE06": [-10.6, -13.8, -13.8, 2.3, 0.0, 0.0], "DD-r²SCAN": [-13.0, -15.8, -15.8, 2.2, 0.0, 0.0], "r²SCAN": [-14.2, -16.6, -16.6, 2.0, 0.0, 0.0]}, "relaxation_volume_Å3": {"HSE06": -17.9, "DD-r²SCAN": -18.9, "r²SCAN": -19.8}, "slopes_of_the_formation_energy": {"meV_per_%_of_biaxial_strain": {"(0 0 1), (0 1 0)": {"HSE06": 10, "DD-r²SCAN": 12, "r²SCAN": 18}, "(1 0 0)": {"HSE06": 95, "DD-r²SCAN": 89, "r²SCAN": 82}}, "meV_per_%_of_strain_under_uniaxial_stress": {"[1 1 0], [1 0 1], [1 0 -1], [1 -1 0]": {"HSE06": 3, "DD-r²SCAN": 3, "r²SCAN": 4}, "[0 1 1]": {"HSE06": 1, "DD-r²SCAN": -6, "r²SCAN": -15}, "[0 1 -1]": {"HSE06": 63, "DD-r²SCAN": 56, "r²SCAN": 49}}}}], "agreement_of_the_methods": "Each of the defect's volumes and slopes has 3 methods. Of the 5 that aren't close to zero, they differ on the sign of 1 (the uniaxial slope for the charge 0 on [0 1 1]), and their range is a median 22% of the largest size.", "series_in_HSE06": {"hydrostatic_pressure": {"volume_change_%": [-1.5, 0.0, 1.5], "pressure_GPa": [1.77, 0.0, -1.64], "band_gap_eV": [2.007, 1.966, 1.925], "charge_0": {"change_in_formation_energy_meV": [-202, 0, 180], "mean_distance_from_Zn_to_its_4_nearest_O_Å": [2.037, 2.054, 2.072], "mean_distance_from_an_empty_site_of_Cu_to_its_neighbours_Å": [1.618, 1.647, 1.674]}}, "biaxial_strain_on_(0 0 1)_unless_another_is_named": {"strain_%": [-2.0, -1.0, 0.0, 1.0, 2.0], "stress_GPa": [-1.04, -0.52, 0.0, 0.51, 1.02], "volume_change_per_unit_strain": 0.3, "band_gap_eV": [1.921, 1.945, 1.966, 1.904, 1.847], "charge_0": {"plane": ["(1 0 0)", "(1 0 0)", null, "(0 0 1)", "(0 0 1)"], "change_in_formation_energy_meV": [-187, -94, 0, 12, 26], "mean_distance_from_Zn_to_its_4_nearest_O_Å": [2.04, 2.047, 2.054, 2.056, 2.059], "mean_distance_from_an_empty_site_of_Cu_to_its_neighbours_Å": [1.642, 1.644, 1.647, 1.654, 1.663]}}, "uniaxial_stress_along_[1 1 0]_unless_another_is_named": {"strain_%": [-1.0, 0.0, 1.0], "stress_GPa": [-0.35, 0.0, 0.35], "volume_change_per_unit_strain": 0.1, "band_gap_eV": [1.945, 1.966, 1.945], "charge_0": {"direction": ["[0 1 -1]", null, "[0 1 1]"], "change_in_formation_energy_meV": [-61, 0, 3], "mean_distance_from_Zn_to_its_4_nearest_O_Å": [2.051, 2.054, 2.056], "mean_distance_from_an_empty_site_of_Cu_to_its_neighbours_Å": [1.649, 1.647, 1.651]}}}, "run_times": ["HSE06 relaxation and search for lower states of the perfect supercell, in the DFT code (120 atoms): 37 s on one H200.", "HSE06 relaxation and search for lower states, in the DFT code (119 atoms): 38 s on one H100.", "HSE06 relaxations and searches for lower states under strain of the perfect supercell, in the DFT code, 4 runs (120 atoms): 68 to 123 s each on one H200.", "HSE06 relaxations and searches for lower states under strain of the perfect supercell, in the DFT code (120 atoms): 4,237 s on 16 vCPUs (Intel Xeon).", "HSE06 relaxations and searches for lower states under strain, in the DFT code (119 atoms): 312 s on one H100.", "DD-r²SCAN relaxation and search for lower states of the perfect supercell, in the DFT code (120 atoms): 50 s on one H100.", "DD-r²SCAN relaxation and search for lower states, in the DFT code (119 atoms): 51 s on one H100.", "r²SCAN relaxation and search for lower states of the perfect supercell, in the DFT code (120 atoms): 319 s on 8 vCPUs (AMD EPYC).", "r²SCAN relaxation and search for lower states, in the DFT code (119 atoms): 364 s on 8 vCPUs (AMD EPYC 9755)."]}